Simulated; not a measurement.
{"material": "R-3m Sr₂NI(10-11) on P3₁21 Se(10-10)", "family": "junctions of semiconductors and insulators", "design": {"substrate": "Se", "film": "Sr2NI", "fit": 1}, "method": "One abrupt interface between two stoichiometric slabs in vacuum, at 0 K, with the film strained to the substrate. Indices are on the axes of each space group's standard setting. Each crystal was relaxed beforehand in r²SCAN+rVV10 in VASP. The learned potential PET-MAD ranked its faces and endings, and with D3 chose the arrangement, and but for magnetic metals and some other magnets set the film's thinning and inner displacements and each slab's far face, which DFT holds as they are. r²SCAN+rVV10 in our DFT code (PAW, 480 eV, dipole correction) relaxed up to 6 Å on each side of the interface, and the same atoms of each slab alone, for up to three pairs of endings. The values are those of the pair with the highest work of separation less the cost of its two cuts, which is the potential's less what the bare slabs gain in DFT. Band edges are those of the unstrained bulk crystals in HSE06, plus any spin–orbit shift from r²SCAN in VASP, lined up by the atoms' potentials in each slab's middle, and followed to the interface along any field there.", "check_against_measurements": {"summary": "The valence offsets were compared with published measurements on 103 pairs, whatever face was measured, and the conduction offsets on 40, many of them derived from measured gaps. They were 0.91 and 0.93 eV off (root mean square). Half of the valence offsets were within 0.38 eV, but 19 missed by over 1 eV, and the worst by 3.9 eV. Sorted afterwards, those with a face that is said to be made neutral by a partly filled plane, or with a warning of a field, did no better than predicting no change, and those with a gap of over 6 eV were about 1.2 eV off. The work and the dipole are unchecked. About a fifth of the library was added after this comparison: most of its magnets, ordered alloys and semimetals, every crystal of over 24 atoms, and those with Pr, Nd or a noble gas.", "properties": {"valence offset": {"bar": "missed, with a mean error in a change of 0.92 eV, against a bar of 0.35 and 1.76 for predicting no change", "least_change_taken_as_resolved": "0.95 eV"}, "conduction offset": {"bar": "missed, with a mean error in a change of 0.70 eV, against a bar of 0.35 and 1.42 for predicting no change", "least_change_taken_as_resolved": "0.95 eV"}}}, "known_limit": "Our DFT code often warns that a k-mesh, which is shifted off Γ, lacks the crystal's symmetry. For 107 bulk crystals with that warning, the HSE06 gaps were within 0.1 eV of VASP's. Its effect on the slabs is untested.", "warnings": ["Nothing tests how far the two crystals would react in time, or whether this interface could be grown. Other faces, endings or oxygen contents can give very different values."], "caution": "Some of these results are doubtful; see the notes after them.", "substrate": {"formula": "Se", "space_group": "P3_121", "lattice_lengths_A": [4.312, 4.312, 5.031], "face": "(10-10)", "cells_in_the_ending": 1, "outer_planes_before_relaxing": "Se, Se at 0.9 Å, Se at 1.7 Å", "hse06_gap_eV": 1.57, "r2scan_rvv10_gap_without_spin_orbit_coupling_eV": 1.09, "spin_orbit_coupling_included": true, "bare_ionisation_energy_eV": 5.42, "bare_electron_affinity_eV": 3.84}, "film": {"formula": "Sr2NI", "space_group": "R-3m", "lattice_lengths_A": [4.003, 4.003, 23.135], "face": "(10-11)", "cells_in_the_ending": 2, "outer_planes_before_relaxing": "I, Sr₂ at 0.8 Å, N₂ at 1.7 Å, Sr₂ at 2.7 Å", "on_the_relaxed_bare_face": "each element's outermost atom lies at a depth of 0.0 Å for I, 1.7 Å for Sr and 2.7 Å for N", "note": "The lattice lengths are the unstrained crystal's, and the bare levels the strained film's.", "hse06_gap_eV": 2.8, "r2scan_rvv10_gap_without_spin_orbit_coupling_eV": 2.2, "spin_orbit_coupling_included": true, "bare_ionisation_energy_eV": 4.88, "bare_electron_affinity_eV": 2.08}, "fit": "4 cells of Sr₂NI(10-11) on 6 of Se(10-10), with [2-31-1] along [0001], in 130.2 Å² and 204 atoms; the film is strained by +2.4% and +1.8% in the plane and −0.9% along its normal", "values": {"valence_offset_eV": 0.23, "conduction_offset_eV": 1.45, "work_of_separation_J_per_m2": 0.52, "shortest_distance_across_A": 1.79, "interface_dipole_eV": -0.31, "alignment": "staggered (type II), with the lower conduction edge in Se and the higher valence edge in Sr₂NI"}, "standard_errors": {}, "definitions": {"valence_offset_eV": "The film's valence edge less the substrate's.", "conduction_offset_eV": "The film's conduction edge less the substrate's.", "work_of_separation_J_per_m2": "The energy to part the interface into two relaxed slabs, with the film still strained.", "shortest_distance_across_A": "The shortest distance between an atom of the substrate and one of the film.", "interface_dipole_eV": "How far joining raises the film's levels against the substrate's, from where a common vacuum level puts them."}, "search": ["the learned potential PET-MAD, with D3's dispersion, relaxed 32 placings, and has a work of separation of 0.43 J/m² for this one", "Se ends, before relaxing and in one cell of its face, in Se, Se at 0.9 Å, Se at 1.7 Å", "Sr₂NI(10-11) is made neutral by a partly filled outer plane, and ends, before relaxing and in 2 cells of its face, in I, Sr₂ at 0.8 Å, N₂ at 1.7 Å, Sr₂ at 2.7 Å"], "other_endings": [], "bonding": "shortest distance across 1.79 Å (N–Se, the film's atom first); contacts within 1.17 times their covalent radii and 0.7 Å of both atoms' shortest: N–Se 0.8 per nm² at 1.79 Å, Sr–Se 6.9 per nm² at 3.23–3.53 Å", "structure": {"cell_A": [[0.0, 10.062, 0.0], [-12.936, 0.0, 0.0], [0.0, 0.0, 57.6]], "symbols": "Se Se Se Se Se Se Se Se Se Se Se Se Se Se Se Se Se Se Se Se Se Se Se Se Se Se Se Se Se Se Se Se Se Se Se Se Se Se Se Se Se Se Se Se Se Se Se Se Se Se Se Se Se Se Se Se Se Se Se Se Se Se Se Se Se Se Se Se Se Se Se Se Se Se Se Se Se Se Se Se Se Se Se Se Se Se Se Se Se Se Se Se Se Se Se Se Se Se Se Se Se Se Se Se Se Se Se Se I Sr Sr N N Sr Sr I I Sr Sr N N Sr Sr I I Sr Sr N N Sr Sr I I Sr Sr N N Sr Sr I I Sr Sr N N Sr Sr I I Sr Sr N N Sr Sr I I Sr Sr N N Sr Sr I I Sr Sr N N Sr Sr I I Sr Sr N N Sr Sr I I Sr Sr N N Sr Sr I I Sr Sr N N Sr Sr I I Sr Sr N N Sr Sr I", "substrate_atoms": 108, "positions_from_the_learned_potential_A": [[-6.02, 9.96, 6.94], [-7.44, 1.6, 7.72], [-6.0, 3.26, 8.64], [-8.17, 10.05, 10.82], [-5.29, 1.68, 11.67], [-8.13, 3.35, 12.52], [-5.98, 0.0, 14.55], [-7.45, 1.68, 15.4], [-5.98, 3.35, 16.25], [-8.13, 0.0, 18.29], [-5.29, 1.68, 19.14], [-8.13, 3.35, 19.99], [-5.98, 0.0, 22.02], [-7.46, 1.69, 22.84], [-6.04, 3.37, 23.71], [-8.1, 0.25, 25.89], [-5.05, 1.76, 26.85], [-8.17, 3.49, 28.03], [-6.02, 4.93, 6.94], [-7.44, 6.63, 7.72], [-6.0, 8.29, 8.64], [-8.17, 5.02, 10.82], [-5.29, 6.71, 11.67], [-8.13, 8.39, 12.52], [-5.98, 5.03, 14.55], [-7.45, 6.71, 15.4], [-5.98, 8.39, 16.25], [-8.13, 5.03, 18.29], [-5.29, 6.71, 19.14], [-8.13, 8.39, 19.99], [-5.98, 5.03, 22.02], [-7.45, 6.7, 22.9], [-6.03, 8.41, 23.73], [-8.39, 5.01, 26.16], [-5.2, 6.67, 26.64], [-7.88, 8.46, 27.31], [-1.71, 9.96, 6.94], [-3.13, 1.6, 7.72], [-1.69, 3.26, 8.64], [-3.86, 10.05, 10.82], [-0.98, 1.68, 11.67], [-3.82, 3.35, 12.52], [-1.66, 0.0, 14.55], [-3.14, 1.68, 15.4], [-1.66, 3.35, 16.25], [-3.82, 0.0, 18.29], [-0.98, 1.68, 19.14], [-3.82, 3.35, 19.99], [-1.66, 0.0, 22.02], [-3.1, 1.67, 22.94], [-1.62, 3.36, 23.7], [-3.8, 10.01, 26.02], [-0.45, 1.56, 26.45], [-3.37, 3.43, 27.35], [-1.71, 4.93, 6.94], [-3.13, 6.63, 7.72], [-1.69, 8.29, 8.64], [-3.86, 5.02, 10.82], [-0.98, 6.71, 11.67], [-3.82, 8.39, 12.52], [-1.66, 5.03, 14.55], [-3.14, 6.71, 15.4], [-1.66, 8.39, 16.25], [-3.82, 5.03, 18.29], [-0.98, 6.71, 19.14], [-3.82, 8.39, 19.99], [-1.66, 5.03, 22.02], [-3.12, 6.72, 22.88], [-1.67, 8.4, 23.72], [-3.68, 5.15, 25.72], [-1.07, 6.59, 27.18], [-3.94, 8.36, 27.73], [-10.33, 9.96, 6.94], [-11.75, 1.6, 7.72], [-10.32, 3.26, 8.64], [-12.48, 10.05, 10.82], [-9.61, 1.68, 11.67], [-12.44, 3.35, 12.52], [-10.29, 0.0, 14.55], [-11.76, 1.68, 15.4], [-10.29, 3.35, 16.25], [-12.44, 0.0, 18.29], [-9.61, 1.68, 19.14], [-12.44, 3.35, 19.99], [-10.29, 0.0, 22.02], [-11.76, 1.65, 22.89], [-10.36, 3.35, 23.72], [-12.07, 9.77, 26.48], [-9.44, 1.67, 27.28], [-12.4, 3.3, 27.85], [-10.33, 4.93, 6.94], [-11.75, 6.63, 7.72], [-10.32, 8.29, 8.64], [-12.48, 5.02, 10.82], [-9.61, 6.71, 11.67], [-12.44, 8.39, 12.52], [-10.29, 5.03, 14.55], [-11.76, 6.71, 15.4], [-10.29, 8.39, 16.25], [-12.44, 5.03, 18.29], [-9.61, 6.71, 19.14], [-12.44, 8.39, 19.99], [-10.29, 5.03, 22.02], [-11.71, 6.71, 22.95], [-10.26, 8.41, 23.72], [-12.36, 5.1, 26.33], [-9.67, 6.85, 26.86], [-12.86, 8.34, 28.35], [-9.12, 7.78, 50.66], [-9.37, 4.9, 49.01], [-12.74, 2.25, 49.04], [-10.36, 2.68, 47.96], [-7.11, 5.17, 47.92], [-10.97, 0.16, 47.24], [-7.78, 2.69, 47.17], [-10.96, 6.8, 46.71], [-1.23, 4.3, 46.72], [-10.9, 3.37, 45.68], [-7.63, 5.89, 45.65], [-11.55, 0.88, 44.75], [-8.32, 3.4, 44.74], [-5.81, 3.51, 43.86], [-9.05, 0.99, 43.86], [-12.23, 5.11, 43.11], [-8.99, 7.62, 43.11], [-12.17, 1.68, 42.35], [-8.93, 4.2, 42.35], [-6.4, 4.27, 41.41], [-9.64, 1.76, 41.41], [-7.11, 1.84, 40.46], [-10.35, 9.38, 40.46], [-0.59, 3.43, 39.71], [-10.29, 5.95, 39.71], [-7.0, 5.04, 38.96], [-10.23, 2.53, 38.96], [-7.7, 2.6, 38.01], [-10.94, 0.08, 38.01], [-1.94, 5.2, 37.06], [-11.64, 7.71, 37.06], [-8.36, 6.79, 36.31], [-11.59, 4.28, 36.31], [-8.29, 3.37, 35.56], [-11.53, 0.85, 35.56], [-9.04, 0.97, 34.69], [-5.8, 3.49, 34.73], [-9.75, 8.55, 33.71], [-12.92, 6.05, 33.67], [-9.7, 5.08, 32.82], [-12.83, 2.62, 32.71], [-9.58, 1.69, 32.18], [-6.39, 4.32, 32.25], [-10.19, 9.2, 31.39], [-0.58, 6.71, 31.4], [-10.76, 7.03, 30.24], [-1.6, 4.58, 30.17], [-7.4, 6.27, 29.75], [-2.65, 2.74, 50.66], [-2.9, 9.93, 49.01], [-6.27, 7.28, 49.04], [-3.9, 7.71, 47.96], [-0.64, 0.14, 47.92], [-4.5, 5.19, 47.24], [-1.31, 7.72, 47.17], [-4.49, 1.77, 46.71], [-7.7, 9.33, 46.72], [-4.44, 8.4, 45.68], [-1.16, 0.86, 45.65], [-5.09, 5.91, 44.75], [-1.85, 8.43, 44.74], [-12.28, 8.54, 43.86], [-2.58, 6.02, 43.86], [-5.76, 0.08, 43.11], [-2.53, 2.59, 43.11], [-5.7, 6.71, 42.35], [-2.46, 9.23, 42.35], [-12.87, 9.3, 41.41], [-3.17, 6.79, 41.41], [-0.64, 6.87, 40.46], [-3.88, 4.35, 40.46], [-7.06, 8.47, 39.71], [-3.82, 0.92, 39.71], [-0.53, 0.01, 38.96], [-3.76, 7.56, 38.96], [-1.23, 7.63, 38.01], [-4.47, 5.12, 38.01], [-8.41, 0.16, 37.06], [-5.17, 2.68, 37.06], [-1.89, 1.76, 36.31], [-5.12, 9.31, 36.31], [-1.82, 8.4, 35.56], [-5.06, 5.88, 35.56], [-2.55, 5.98, 34.71], [-12.23, 8.48, 34.73], [-3.21, 3.5, 33.68], [-6.44, 1.03, 33.69], [-3.21, 0.02, 32.95], [-6.39, 7.75, 32.98], [-3.15, 6.74, 32.2], [-12.88, 9.2, 31.85], [-3.85, 4.33, 31.49], [-7.07, 1.75, 31.45], [-4.85, 2.36, 30.17], [-7.92, 9.62, 30.29], [-1.92, 1.13, 29.66]], "relaxed_positions_A": [[-6.02, 9.96, 6.94], [-7.44, 1.6, 7.72], [-6.0, 3.26, 8.64], [-8.17, 10.05, 10.82], [-5.29, 1.68, 11.67], [-8.13, 3.35, 12.52], [-5.98, 0.0, 14.55], [-7.45, 1.68, 15.4], [-5.98, 3.35, 16.25], [-8.13, 0.0, 18.29], [-5.29, 1.68, 19.14], [-8.13, 3.35, 19.99], [-5.98, 0.0, 22.02], [-7.47, 1.7, 22.78], [-6.0, 3.35, 23.69], [-7.99, 0.22, 25.7], [-5.15, 1.72, 26.58], [-8.06, 3.48, 27.81], [-6.02, 4.93, 6.94], [-7.44, 6.63, 7.72], [-6.0, 8.29, 8.64], [-8.17, 5.02, 10.82], [-5.29, 6.71, 11.67], [-8.13, 8.39, 12.52], [-5.98, 5.03, 14.55], [-7.45, 6.71, 15.4], [-5.98, 8.39, 16.25], [-8.13, 5.03, 18.29], [-5.29, 6.71, 19.14], [-8.13, 8.39, 19.99], [-5.98, 5.03, 22.02], [-7.48, 6.7, 22.86], [-6.02, 8.39, 23.72], [-8.14, 4.97, 25.91], [-5.2, 6.57, 26.48], [-7.72, 8.46, 27.17], [-1.71, 9.96, 6.94], [-3.13, 1.6, 7.72], [-1.69, 3.26, 8.64], [-3.86, 10.05, 10.82], [-0.98, 1.68, 11.67], [-3.82, 3.35, 12.52], [-1.66, 0.0, 14.55], [-3.14, 1.68, 15.4], [-1.66, 3.35, 16.25], [-3.82, 0.0, 18.29], [-0.98, 1.68, 19.14], [-3.82, 3.35, 19.99], [-1.66, 0.0, 22.02], [-3.1, 1.7, 22.9], [-1.59, 3.35, 23.7], [-3.82, 10.0, 25.73], [0.04, 1.12, 26.95], [-3.38, 3.3, 27.14], [-1.71, 4.93, 6.94], [-3.13, 6.63, 7.72], [-1.69, 8.29, 8.64], [-3.86, 5.02, 10.82], [-0.98, 6.71, 11.67], [-3.82, 8.39, 12.52], [-1.66, 5.03, 14.55], [-3.14, 6.71, 15.4], [-1.66, 8.39, 16.25], [-3.82, 5.03, 18.29], [-0.98, 6.71, 19.14], [-3.82, 8.39, 19.99], [-1.66, 5.03, 22.02], [-3.13, 6.73, 22.85], [-1.65, 8.39, 23.71], [-3.68, 5.04, 25.53], [-0.82, 5.9, 27.67], [-3.87, 8.31, 27.41], [-10.33, 9.96, 6.94], [-11.75, 1.6, 7.72], [-10.32, 3.26, 8.64], [-12.48, 10.05, 10.82], [-9.61, 1.68, 11.67], [-12.44, 3.35, 12.52], [-10.29, 0.0, 14.55], [-11.76, 1.68, 15.4], [-10.29, 3.35, 16.25], [-12.44, 0.0, 18.29], [-9.61, 1.68, 19.14], [-12.44, 3.35, 19.99], [-10.29, 0.0, 22.02], [-11.76, 1.66, 22.9], [-10.36, 3.36, 23.75], [-11.35, 9.48, 27.12], [-9.39, 1.54, 27.14], [-12.33, 2.6, 28.73], [-10.33, 4.93, 6.94], [-11.75, 6.63, 7.72], [-10.32, 8.29, 8.64], [-12.48, 5.02, 10.82], [-9.61, 6.71, 11.67], [-12.44, 8.39, 12.52], [-10.29, 5.03, 14.55], [-11.76, 6.71, 15.4], [-10.29, 8.39, 16.25], [-12.44, 5.03, 18.29], [-9.61, 6.71, 19.14], [-12.44, 8.39, 19.99], [-10.29, 5.03, 22.02], [-11.7, 6.71, 22.94], [-10.25, 8.42, 23.72], [-11.7, 4.76, 27.86], [-9.42, 6.85, 26.49], [-14.15, 7.44, 29.75], [-9.27, 7.81, 50.58], [-9.52, 4.93, 48.94], [-12.88, 2.28, 48.96], [-10.51, 2.71, 47.89], [-7.26, 5.2, 47.85], [-11.12, 0.19, 47.16], [-7.93, 2.72, 47.1], [-11.11, 6.83, 46.63], [-1.38, 4.33, 46.65], [-11.05, 3.4, 45.61], [-7.78, 5.92, 45.57], [-11.7, 0.91, 44.68], [-8.47, 3.43, 44.67], [-5.96, 3.54, 43.78], [-9.2, 1.03, 43.78], [-12.38, 5.14, 43.03], [-9.14, 7.65, 43.03], [-12.32, 1.71, 42.28], [-9.08, 4.23, 42.28], [-6.55, 4.3, 41.33], [-9.79, 1.79, 41.33], [-7.26, 1.87, 40.39], [-10.49, 9.42, 40.39], [-0.74, 3.47, 39.64], [-10.44, 5.98, 39.64], [-7.14, 5.07, 38.88], [-10.38, 2.56, 38.88], [-7.85, 2.63, 37.94], [-11.09, 0.12, 37.94], [-2.09, 5.23, 36.99], [-11.79, 7.74, 36.99], [-8.51, 6.83, 36.24], [-11.74, 4.31, 36.24], [-8.44, 3.4, 35.49], [-11.68, 0.89, 35.49], [-9.19, 1.01, 34.59], [-5.95, 3.52, 34.61], [-9.8, 8.59, 33.63], [-13.1, 6.06, 33.65], [-9.94, 5.22, 32.57], [-13.08, 2.68, 32.6], [-9.75, 1.79, 32.13], [-6.61, 4.36, 32.25], [-10.34, 9.35, 31.34], [-0.78, 6.71, 31.33], [-10.89, 7.48, 29.85], [-1.99, 4.15, 30.13], [-7.55, 6.37, 29.63], [-2.8, 2.78, 50.58], [-3.05, 9.97, 48.94], [-6.42, 7.31, 48.96], [-4.05, 7.74, 47.89], [-0.79, 0.17, 47.85], [-4.65, 5.22, 47.16], [-1.46, 7.75, 47.1], [-4.64, 1.8, 46.63], [-7.85, 9.36, 46.65], [-4.59, 8.43, 45.61], [-1.31, 0.89, 45.57], [-5.24, 5.95, 44.68], [-2.0, 8.46, 44.67], [-12.43, 8.57, 43.78], [-2.73, 6.06, 43.78], [-5.91, 0.11, 43.03], [-2.68, 2.62, 43.03], [-5.85, 6.75, 42.28], [-2.61, 9.26, 42.28], [-13.02, 9.34, 41.33], [-3.32, 6.82, 41.33], [-0.79, 6.9, 40.39], [-4.03, 4.39, 40.39], [-7.21, 8.5, 39.64], [-3.97, 0.95, 39.64], [-0.68, 0.04, 38.88], [-3.91, 7.59, 38.88], [-1.38, 7.66, 37.94], [-4.62, 5.15, 37.94], [-8.56, 0.2, 36.99], [-5.32, 2.71, 36.99], [-2.04, 1.8, 36.24], [-5.27, 9.34, 36.24], [-1.97, 8.43, 35.49], [-5.21, 5.92, 35.49], [-2.67, 5.99, 34.54], [-12.4, 8.51, 34.51], [-3.45, 3.46, 33.63], [-6.58, 1.08, 33.6], [-3.26, -0.04, 32.91], [-6.54, 7.81, 32.87], [-3.42, 6.67, 32.13], [-12.86, 9.38, 32.11], [-4.1, 4.31, 31.4], [-7.27, 1.85, 31.36], [-5.34, 2.61, 29.89], [-8.07, 9.79, 30.19], [-2.62, 0.89, 29.44]], "largest_force_eV_per_A": 0.069}, "notes_on_the_results": {"warnings": ["Sr₂NI's bare levels, and so the dipole, are those of its partly filled plane, and may be far from a real surface's. So may the line-up, where the crystals hardly bond.", "The joined cell has rearranged, moving an atom of Se in Se by 3.0 Å and an atom of I in Sr₂NI by 1.2 Å, and another search could end elsewhere.", "The crystals have begun to react or mix, and the values include that. These atoms have lost at least half of their shortest bonds to their own crystal, and are bonded to the other: 1 Se of Se (from Se to N).", "Alone, the slab of Sr₂NI has rearranged, moving an atom of I by 1.2 Å. Its bare levels are that slab's, and the work is measured against it."]}, "run_times": ["structure search with the learned potential PET-MAD and D3 (204 atoms): 314 s on 16 vCPUs (AMD EPYC).", "r²SCAN+rVV10 potentials and edges of a bulk crystal in our DFT code, 2 runs (3 to 4 atoms): 5 to 14 s each on 16 vCPUs (AMD EPYC, Intel Xeon).", "HSE06 band edges of a bulk crystal in our DFT code, 2 runs (3 to 4 atoms): 7 to 12 s each on 16 vCPUs (AMD EPYC).", "r²SCAN+rVV10 relaxation of a slab in our DFT code, 4 runs (96 to 204 atoms): 99 to 3,882 s each on 16 vCPUs (AMD EPYC).", "r²SCAN+rVV10 single point of a slab in our DFT code, 3 runs (96 to 204 atoms): 99 to 403 s each on 16 vCPUs (AMD EPYC)."]}